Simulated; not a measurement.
{"material": "F-43m AlSb(110) on P4₂/nmc HfO₂(100)", "family": "junctions of semiconductors and insulators", "design": {"substrate": "HfO2 P4_2/nmc", "film": "AlSb", "fit": 1}, "method": "One abrupt interface between two stoichiometric slabs in vacuum, at 0 K, with the film strained to the substrate. Indices are on the axes of each space group's standard setting. Each crystal was relaxed beforehand in r²SCAN+rVV10 in VASP. The learned potential PET-MAD ranked its faces and endings, and with D3 chose the arrangement, and but for magnetic metals and some other magnets set the film's thinning and inner displacements and each slab's far face, which DFT holds as they are. r²SCAN+rVV10 in our DFT code (PAW, 480 eV, dipole correction) relaxed up to 6 Å on each side of the interface, and the same atoms of each slab alone, for up to three pairs of endings. The values are those of the pair with the highest work of separation less the cost of its two cuts, which is the potential's less what the bare slabs gain in DFT. Band edges are those of the unstrained bulk crystals in HSE06, plus any spin–orbit shift from r²SCAN in VASP, lined up by the atoms' potentials in each slab's middle, and followed to the interface along any field there.", "check_against_measurements": {"summary": "The valence offsets were compared with published measurements on 103 pairs, whatever face was measured, and the conduction offsets on 40, many of them derived from measured gaps. They were 0.91 and 0.93 eV off (root mean square). Half of the valence offsets were within 0.38 eV, but 19 missed by over 1 eV, and the worst by 3.9 eV. Sorted afterwards, those with a face that is said to be made neutral by a partly filled plane, or with a warning of a field, did no better than predicting no change, and those with a gap of over 6 eV were about 1.2 eV off. The work and the dipole are unchecked. About a fifth of the library was added after this comparison: most of its magnets, ordered alloys and semimetals, every crystal of over 24 atoms, and those with Pr, Nd or a noble gas.", "properties": {"valence offset": {"bar": "missed, with a mean error in a change of 0.92 eV, against a bar of 0.35 and 1.76 for predicting no change", "least_change_taken_as_resolved": "0.95 eV"}, "conduction offset": {"bar": "missed, with a mean error in a change of 0.70 eV, against a bar of 0.35 and 1.42 for predicting no change", "least_change_taken_as_resolved": "0.95 eV"}}}, "known_limit": "Our DFT code often warns that a k-mesh, which is shifted off Γ, lacks the crystal's symmetry. For 107 bulk crystals with that warning, the HSE06 gaps were within 0.1 eV of VASP's. Its effect on the slabs is untested.", "warnings": ["Nothing tests how far the two crystals would react in time, or whether this interface could be grown. Other faces, endings or oxygen contents can give very different values."], "caution": "Some of these results are doubtful; see the notes after them.", "substrate": {"formula": "HfO2", "space_group": "P4_2/nmc", "lattice_lengths_A": [3.564, 3.564, 5.152], "face": "(100)", "cells_in_the_ending": 1, "outer_planes_before_relaxing": "HfO₂, HfO₂ at 1.8 Å", "on_the_relaxed_bare_face": "each element's outermost atom lies at a depth of 0.0 Å for O and 0.3 Å for Hf", "hse06_gap_eV": 6.3, "r2scan_rvv10_gap_without_spin_orbit_coupling_eV": 5.16, "spin_orbit_coupling_included": true, "bare_ionisation_energy_eV": 7.18, "bare_electron_affinity_eV": 0.88}, "film": {"formula": "AlSb", "space_group": "F-43m", "lattice_lengths_A": [6.165, 6.165, 6.165], "face": "(110)", "cells_in_the_ending": 1, "outer_planes_before_relaxing": "AlSb, AlSb at 2.2 Å", "on_the_relaxed_bare_face": "each element's outermost atom lies at a depth of 0.0 Å for Sb and 0.8 Å for Al", "note": "The lattice lengths are the unstrained crystal's, and the bare levels the strained film's.", "hse06_gap_eV": 1.55, "r2scan_rvv10_gap_without_spin_orbit_coupling_eV": 1.45, "spin_orbit_coupling_included": true, "bare_ionisation_energy_eV": 5.13, "bare_electron_affinity_eV": 3.58}, "fit": "2 cells of AlSb(110) on 3 of HfO₂(100), with [001] along [011], in 55.1 Å² and 143 atoms; the film is strained by +2.4% and +0.1% in the plane and −0.8% along its normal", "values": {"valence_offset_eV": 4.56, "conduction_offset_eV": -0.19, "work_of_separation_J_per_m2": 1.16, "shortest_distance_across_A": 1.76, "interface_dipole_eV": 2.51, "alignment": "straddling (type I), with the lower conduction edge in AlSb and the higher valence edge in AlSb"}, "standard_errors": {}, "definitions": {"valence_offset_eV": "The film's valence edge less the substrate's.", "conduction_offset_eV": "The film's conduction edge less the substrate's.", "work_of_separation_J_per_m2": "The energy to part the interface into two relaxed slabs, with the film still strained.", "shortest_distance_across_A": "The shortest distance between an atom of the substrate and one of the film.", "interface_dipole_eV": "How far joining raises the film's levels against the substrate's, from where a common vacuum level puts them."}, "search": ["the learned potential PET-MAD, with D3's dispersion, relaxed 32 placings, and has a work of separation of 1.23 J/m² for this one", "HfO₂ ends, before relaxing and in one cell of its face, in HfO₂, HfO₂ at 1.8 Å", "AlSb ends, before relaxing and in one cell of its face, in AlSb, AlSb at 2.2 Å"], "other_endings": [], "bonding": "shortest distance across 1.76 Å (Al–O, the film's atom first); contacts within 1.17 times their covalent radii and 0.7 Å of both atoms' shortest: Al–O 3.6 per nm² at 1.76–1.83 Å, Sb–Hf 3.6 per nm² at 2.91–3.11 Å", "structure": {"cell_A": [[3.564, 5.152, 0.0], [-7.128, 5.152, 0.0], [0.0, 0.0, 56.0]], "symbols": "Hf O O Hf O O Hf O O Hf O O Hf O O Hf O O Hf O O Hf O O Hf O O Hf O O Hf O O Hf O O Hf O O Hf O O Hf O O Hf O O Hf O O Hf O O Hf O O Hf O O Hf O O Hf O O Hf O O Hf O O Hf O O Hf O O Hf O O Hf O O Hf O O Hf O O Hf O O Hf O O Hf O O Al Sb Al Sb Al Sb Al Sb Al Sb Al Sb Al Sb Al Sb Al Sb Al Sb Al Sb Al Sb Al Sb Al Sb Al Sb Al Sb Al Sb Al Sb Al Sb Al Sb Al Sb Al Sb", "substrate_atoms": 99, "positions_from_the_learned_potential_A": [[-3.56, 7.2, 7.13], [-1.78, 6.06, 6.79], [-1.78, 8.49, 6.86], [-1.78, 4.68, 8.4], [-3.56, 5.85, 8.64], [-3.57, 8.47, 8.69], [-3.56, 7.67, 10.62], [-1.78, 6.72, 10.61], [-5.35, 4.14, 10.46], [-1.78, 5.15, 12.3], [-3.56, 6.19, 12.3], [-3.56, 8.77, 12.3], [-3.56, 7.73, 14.08], [-1.78, 6.69, 14.08], [-5.35, 4.11, 14.08], [-1.78, 5.15, 15.86], [-3.56, 6.19, 15.86], [-3.56, 8.77, 15.86], [-3.56, 7.73, 17.64], [-1.78, 6.69, 17.64], [-5.35, 4.11, 17.64], [-1.78, 5.15, 19.42], [-3.56, 6.19, 19.42], [-3.56, 8.77, 19.42], [-3.66, 7.66, 21.13], [-1.82, 6.66, 21.31], [-5.1, 4.09, 21.22], [-1.78, 5.18, 22.92], [-3.73, 6.29, 23.03], [-3.48, 8.86, 22.77], [-3.52, 7.71, 24.54], [-1.84, 6.34, 24.7], [-1.86, 8.93, 24.7], [-0.0, 2.05, 7.13], [-5.35, 6.06, 6.79], [1.78, 3.34, 6.86], [-5.35, 4.68, 8.4], [0.0, 0.69, 8.64], [-0.0, 3.31, 8.69], [0.0, 2.52, 10.62], [-5.35, 6.72, 10.61], [1.78, 4.14, 10.46], [-5.35, 5.15, 12.3], [0.0, 1.04, 12.3], [0.0, 3.61, 12.3], [0.0, 2.58, 14.08], [-5.35, 6.69, 14.08], [1.78, 4.11, 14.08], [-5.35, 5.15, 15.86], [0.0, 1.04, 15.86], [0.0, 3.61, 15.86], [0.0, 2.58, 17.64], [-5.35, 6.69, 17.64], [1.78, 4.11, 17.64], [-5.35, 5.15, 19.42], [0.0, 1.04, 19.42], [0.0, 3.61, 19.42], [0.02, 2.68, 21.24], [-5.41, 6.68, 21.14], [1.64, 4.14, 21.3], [-5.29, 4.92, 23.02], [0.28, 1.05, 23.3], [-0.41, 3.59, 23.15], [0.17, 2.56, 24.89], [-4.88, 6.72, 25.68], [1.86, 3.76, 24.47], [-0.0, 7.2, 7.13], [1.78, 6.06, 6.79], [-1.78, 3.34, 6.86], [1.78, 4.68, 8.4], [0.0, 5.85, 8.64], [-3.57, 3.31, 8.69], [0.0, 7.67, 10.62], [-1.78, 1.57, 10.61], [-1.78, 4.14, 10.46], [1.78, 5.15, 12.3], [-0.0, 6.19, 12.3], [-3.56, 3.61, 12.3], [-3.56, 2.58, 14.08], [-1.78, 1.54, 14.08], [-1.78, 4.11, 14.08], [1.78, 5.15, 15.86], [-0.0, 6.19, 15.86], [-3.56, 3.61, 15.86], [-3.56, 2.58, 17.64], [-1.78, 1.54, 17.64], [-1.78, 4.11, 17.64], [1.78, 5.15, 19.42], [-0.0, 6.19, 19.42], [-3.56, 3.61, 19.42], [-3.5, 2.57, 21.19], [-1.68, 1.53, 21.32], [-1.85, 4.09, 21.15], [1.95, 5.29, 23.12], [0.02, 6.17, 22.93], [-3.38, 3.66, 23.16], [-0.17, 7.49, 24.69], [-1.83, 1.66, 24.62], [-0.56, 3.89, 26.06], [-1.45, 2.98, 48.42], [-0.4, 0.67, 49.21], [2.4, 4.68, 46.92], [-0.28, 4.7, 46.8], [-1.19, 3.35, 44.65], [-0.31, 0.79, 44.69], [2.38, 4.66, 42.5], [-0.3, 4.68, 42.51], [-1.18, 3.37, 40.34], [-0.3, 0.81, 40.34], [2.38, 4.66, 38.18], [-0.3, 4.68, 38.18], [-1.18, 3.37, 36.01], [-0.3, 0.81, 36.02], [2.38, 4.66, 33.85], [-0.3, 4.68, 33.85], [-1.21, 3.35, 31.7], [-0.27, 0.81, 31.71], [2.41, 4.61, 29.55], [-0.25, 4.73, 29.66], [-1.14, 3.32, 27.61], [-0.43, 0.69, 27.39], [-5.02, 5.56, 48.42], [-3.97, 3.25, 49.21], [-1.17, 7.25, 46.92], [-3.85, 7.27, 46.8], [-4.75, 5.93, 44.65], [-3.88, 3.37, 44.69], [-1.18, 7.23, 42.5], [-3.86, 7.25, 42.51], [-4.75, 5.94, 40.34], [-3.86, 3.39, 40.34], [-1.18, 7.23, 38.18], [-3.86, 7.25, 38.18], [-4.75, 5.94, 36.01], [-3.86, 3.39, 36.02], [-1.18, 7.23, 33.85], [-3.86, 7.25, 33.85], [-4.72, 5.97, 31.63], [-3.89, 3.4, 31.7], [-1.19, 7.25, 29.5], [-3.87, 7.22, 29.42], [-4.96, 5.87, 27.27], [-3.77, 3.42, 27.45]], "relaxed_positions_A": [[-3.56, 7.2, 7.13], [-1.78, 6.06, 6.79], [-1.78, 8.49, 6.86], [-1.78, 4.68, 8.4], [-3.56, 5.85, 8.64], [-3.57, 8.47, 8.69], [-3.56, 7.67, 10.62], [-1.78, 6.72, 10.61], [-5.35, 4.14, 10.46], [-1.78, 5.15, 12.3], [-3.56, 6.19, 12.3], [-3.56, 8.77, 12.3], [-3.56, 7.73, 14.08], [-1.78, 6.69, 14.08], [-5.35, 4.11, 14.08], [-1.78, 5.15, 15.86], [-3.56, 6.19, 15.86], [-3.56, 8.77, 15.86], [-3.56, 7.73, 17.64], [-1.78, 6.69, 17.64], [-5.35, 4.11, 17.64], [-1.78, 5.15, 19.42], [-3.56, 6.19, 19.42], [-3.56, 8.77, 19.42], [-3.67, 7.68, 21.15], [-1.83, 6.7, 21.29], [-5.08, 4.14, 21.22], [-1.78, 5.19, 22.93], [-3.75, 6.33, 23.01], [-3.46, 8.89, 22.77], [-3.54, 7.74, 24.54], [-1.85, 6.35, 24.68], [-1.85, 8.93, 24.7], [-0.0, 2.05, 7.13], [-5.35, 6.06, 6.79], [1.78, 3.34, 6.86], [-5.35, 4.68, 8.4], [0.0, 0.69, 8.64], [-0.0, 3.31, 8.69], [0.0, 2.52, 10.62], [-5.35, 6.72, 10.61], [1.78, 4.14, 10.46], [-5.35, 5.15, 12.3], [0.0, 1.04, 12.3], [0.0, 3.61, 12.3], [0.0, 2.58, 14.08], [-5.35, 6.69, 14.08], [1.78, 4.11, 14.08], [-5.35, 5.15, 15.86], [0.0, 1.04, 15.86], [0.0, 3.61, 15.86], [0.0, 2.58, 17.64], [-5.35, 6.69, 17.64], [1.78, 4.11, 17.64], [-5.35, 5.15, 19.42], [0.0, 1.04, 19.42], [0.0, 3.61, 19.42], [0.02, 2.71, 21.3], [-5.41, 6.72, 21.09], [1.65, 4.17, 21.3], [-5.29, 4.94, 23.05], [0.28, 1.1, 23.23], [-0.45, 3.61, 23.15], [0.18, 2.55, 24.93], [-4.9, 6.72, 25.64], [1.84, 3.75, 24.39], [-0.0, 7.2, 7.13], [1.78, 6.06, 6.79], [-1.78, 3.34, 6.86], [1.78, 4.68, 8.4], [0.0, 5.85, 8.64], [-3.57, 3.31, 8.69], [0.0, 7.67, 10.62], [-1.78, 1.57, 10.61], [-1.78, 4.14, 10.46], [1.78, 5.15, 12.3], [0.0, 6.19, 12.3], [-3.56, 3.61, 12.3], [-3.56, 2.58, 14.08], [-1.78, 1.54, 14.08], [-1.78, 4.11, 14.08], [1.78, 5.15, 15.86], [0.0, 6.19, 15.86], [-3.56, 3.61, 15.86], [-3.56, 2.58, 17.64], [-1.78, 1.54, 17.64], [-1.78, 4.11, 17.64], [1.78, 5.15, 19.42], [0.0, 6.19, 19.42], [-3.56, 3.61, 19.42], [-3.5, 2.58, 21.23], [-1.68, 1.56, 21.29], [-1.85, 4.12, 21.15], [1.95, 5.33, 23.13], [0.02, 6.18, 22.88], [-3.38, 3.68, 23.16], [-0.19, 7.5, 24.72], [-1.84, 1.68, 24.59], [-0.53, 3.92, 26.04], [-1.41, 2.99, 48.4], [-0.36, 0.68, 49.18], [2.44, 4.69, 46.89], [-0.24, 4.71, 46.77], [-1.15, 3.36, 44.63], [-0.27, 0.8, 44.66], [2.42, 4.67, 42.48], [-0.25, 4.69, 42.48], [-1.14, 3.38, 40.32], [-0.25, 0.82, 40.32], [2.42, 4.67, 38.15], [-0.25, 4.69, 38.15], [-1.14, 3.38, 35.99], [-0.25, 0.82, 35.99], [2.42, 4.67, 33.83], [-0.25, 4.69, 33.83], [-1.17, 3.36, 31.7], [-0.22, 0.83, 31.68], [2.44, 4.64, 29.57], [-0.21, 4.72, 29.62], [-1.1, 3.32, 27.59], [-0.43, 0.64, 27.31], [-4.98, 5.57, 48.4], [-3.92, 3.26, 49.18], [-1.12, 7.26, 46.89], [-3.81, 7.28, 46.77], [-4.71, 5.94, 44.63], [-3.83, 3.38, 44.66], [-1.14, 7.24, 42.48], [-3.82, 7.26, 42.48], [-4.7, 5.95, 40.32], [-3.82, 3.4, 40.32], [-1.14, 7.24, 38.15], [-3.82, 7.26, 38.15], [-4.7, 5.95, 35.99], [-3.82, 3.4, 35.99], [-1.14, 7.24, 33.83], [-3.82, 7.26, 33.83], [-4.68, 5.97, 31.62], [-3.85, 3.41, 31.66], [-1.16, 7.24, 29.5], [-3.84, 7.24, 29.38], [-4.95, 5.89, 27.27], [-3.73, 3.43, 27.42]], "largest_force_eV_per_A": 0.022}, "notes_on_the_results": {"warnings": ["The joined cell has rearranged, moving an atom of O in HfO₂ by 1.8 Å, and another search could end elsewhere.", "The crystals have begun to react or mix, and the values include that. These atoms have lost at least half of their shortest bonds to their own crystal, and are bonded to the other: 1 O of HfO₂ (from Hf to Al)."]}, "run_times": ["structure search with the learned potential PET-MAD and D3 (143 atoms): 386 s on 16 vCPUs (AMD EPYC).", "r²SCAN+rVV10 potentials and edges of a bulk crystal in our DFT code, 2 runs (2 to 6 atoms): 4 to 8 s each on 16 vCPUs (AMD EPYC).", "HSE06 band edges of a bulk crystal in our DFT code, 2 runs (2 to 6 atoms): 7 to 15 s each on 16 vCPUs (AMD EPYC).", "r²SCAN+rVV10 relaxation of a slab in our DFT code, 3 runs (44 to 143 atoms): 132 to 776 s each on 16 vCPUs (AMD EPYC).", "r²SCAN+rVV10 single point of a slab in our DFT code, 3 runs (44 to 143 atoms): 35 to 249 s each on 16 vCPUs (AMD EPYC)."]}